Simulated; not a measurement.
{"material": "amorphous Ge₃₆Sb₁₂Se₂₇Te₂₅", "family": "chalcogenide glasses", "design": {"Ge": 36, "As": 0, "Sb": 12, "Si": 0, "Ga": 0, "chalcogens": {"Se": 52, "Te": 48}}, "nominal_atomic_percent": {"Ge": 36, "Sb": 12, "Se": 27.04, "Te": 24.96}, "method": "One small cell of this glass, which a learned potential quenched from the melt. r²SCAN-D3 in the DFT code relaxed the atoms without spin, in a cell whose volume the potential had set, and HSE06 was run on the result. A gap lies between a cell's highest filled and lowest empty levels at Γ. The gap without tail states leaves about four orbitals per hundred atoms out of each band. The formation energy is from the elements' crystals, with no correction. The quench is many orders of magnitude faster than any real melt's, and the glass has no hydrogen or pores, so a deposited film may be denser or lighter. This composition may crystallise or unmix when it is really melted. In tests r²SCAN-D3 lowered the potential's resting cells by 20 to 75 meV/atom, so the potential's structures are approximate.", "check_against_measurements": "None of these values has been checked against measurements.", "atoms_in_the_cell": {"Ge": 30, "Sb": 10, "Se": 22, "Te": 21}, "shows_crystalline_order": false, "formation_energy_ev_per_atom": -0.044, "r2scan_gap_ev": 0.371, "r2scan_gap_without_tail_states_ev": 1.123, "hse06_gap_ev": 0.552, "hse06_gap_without_tail_states_ev": 1.42, "relaxation": {"converged": true, "steps": 17, "energy_change_ev": -3.437, "largest_force_left_ev_per_angstrom": 0.065}, "structure_from_the_learned_potential": {"cubic_cell_side_angstrom": 13.589, "positions_angstrom": {"Ge": [[12.212, 1.404, 5.002], [12.528, 10.523, 5.827], [9.634, 8.713, 11.285], [0.841, 12.407, 11.147], [9.144, 11.533, 3.827], [2.283, 1.814, 13.218], [13.094, 7.351, 3.995], [9.898, 8.626, 1.593], [12.314, 6.61, 6.373], [4.424, 11.722, 10.226], [1.26, 3.677, 5.881], [12.394, 1.911, 0.523], [12.406, 6.064, 10.916], [1.913, 7.2, 2.841], [6.021, 13.257, 2.39], [7.924, 10.24, 9.906], [1.974, 0.9, 3.395], [7.045, 6.328, 10.355], [3.73, 4.635, 8.532], [10.956, 3.81, 8.656], [13.328, 9.492, 9.33], [13.523, 5.975, 8.569], [5.494, 6.165, 3.945], [10.189, 1.06, 1.396], [9.519, 12.219, 1.481], [9.817, 1.211, 10.668], [5.686, 2.656, 10.965], [7.315, 3.246, 7.725], [1.659, 3.477, 11.303], [5.786, 2.165, 1.805]], "Sb": [[5.192, 9.002, 7.204], [2.409, 8.151, 6.6], [13.574, 13.434, 7.885], [10.453, 4.766, 12.425], [5.591, 9.068, 3.772], [0.119, 4.158, 1.55], [2.784, 10.145, 0.587], [8.959, 4.093, 3.141], [5.337, 8.672, 0.861], [7.09, 12.846, 7.611]], "Se": [[2.572, 2.792, 1.93], [9.218, 7.17, 9.485], [1.025, 11.293, 6.726], [12.204, 8.451, 11.463], [8.811, 9.121, 3.716], [0.755, 5.534, 12.326], [4.029, 4.537, 11.123], [12.857, 9.748, 3.644], [0.31, 3.612, 8.129], [2.905, 9.26, 3.864], [8.106, 10.425, 7.491], [5.25, 2.097, 8.582], [1.1, 8.241, 0.733], [2.166, 6.879, 9.023], [11.902, 2.583, 11.781], [10.512, 1.427, 8.317], [13.121, 3.924, 4.217], [7.058, 12.539, 4.46], [12.404, 11.91, 9.899], [13.315, 0.148, 3.184], [10.917, 10.528, 0.522], [9.959, 1.714, 3.735]], "Te": [[5.533, 9.024, 10.2], [11.257, 8.823, 7.386], [7.113, 11.749, 0.518], [10.728, 12.421, 5.785], [2.177, 0.483, 9.672], [11.461, 6.509, 2.072], [4.61, 0.751, 12.714], [8.228, 2.722, 0.598], [6.439, 3.398, 4.27], [4.295, 6.087, 1.504], [6.135, 5.782, 7.769], [3.078, 5.61, 5.38], [2.54, 1.418, 5.871], [0.495, 13.377, 13.578], [3.553, 12.485, 2.883], [7.265, 12.786, 10.493], [8.514, 3.712, 10.4], [4.401, 11.809, 7.414], [10.171, 5.056, 6.365], [2.175, 10.147, 11.258], [8.414, 7.371, 13.364]]}}, "structure_relaxed_by_dft": {"cubic_cell_side_angstrom": 13.589, "positions_angstrom": {"Ge": [[12.295, 1.655, 5.072], [12.292, 10.401, 5.768], [9.845, 9.097, 10.973], [0.723, 12.338, 11.182], [9.089, 11.691, 3.661], [2.066, 1.748, 13.321], [13.119, 6.94, 4.022], [10.834, 9.107, 1.506], [12.138, 6.504, 6.494], [4.171, 12.412, 10.039], [1.582, 3.928, 6.153], [12.236, 2.105, 0.466], [12.631, 6.203, 11.11], [2.156, 7.165, 2.362], [5.942, 0.016, 2.459], [7.619, 9.971, 10.023], [1.98, 0.758, 3.527], [6.841, 6.18, 10.632], [3.501, 4.42, 8.658], [10.69, 3.701, 8.801], [13.508, 9.442, 9.163], [13.403, 5.705, 8.642], [6.072, 6.423, 3.345], [10.056, 1.49, 1.516], [9.462, 12.655, 1.43], [9.954, 1.167, 10.962], [5.558, 2.192, 11.076], [7.131, 2.897, 7.907], [1.423, 3.399, 11.371], [5.769, 2.57, 2.128]], "Sb": [[5.161, 8.821, 7.176], [2.607, 7.725, 6.136], [13.567, 13.351, 7.652], [10.21, 5.669, 12.316], [5.762, 9.148, 3.476], [0.048, 4.258, 1.64], [3.0, 10.52, 0.309], [8.675, 4.344, 3.735], [5.55, 9.025, 0.614], [7.055, 12.649, 7.644]], "Se": [[2.548, 2.548, 2.043], [9.251, 6.87, 9.917], [0.864, 11.18, 6.485], [12.628, 8.602, 11.367], [9.017, 9.347, 3.282], [0.869, 5.548, 12.56], [3.913, 4.159, 11.167], [12.849, 9.421, 3.697], [0.107, 3.377, 8.145], [3.077, 9.041, 3.759], [8.068, 10.236, 7.651], [5.149, 1.564, 8.657], [1.275, 8.656, 0.638], [2.094, 6.603, 8.872], [11.835, 2.766, 11.801], [10.558, 1.262, 8.562], [13.269, 3.842, 4.362], [6.991, 12.528, 4.401], [12.421, 11.706, 9.748], [13.308, 0.088, 3.372], [10.984, 11.34, 0.272], [10.007, 1.88, 3.901]], "Te": [[5.192, 8.554, 10.007], [11.225, 8.77, 7.544], [7.04, 12.237, 0.489], [10.565, 12.376, 5.718], [1.901, 0.515, 9.607], [11.325, 5.903, 1.948], [4.113, 0.303, 12.68], [8.125, 3.07, 0.77], [6.505, 2.819, 4.728], [4.506, 6.374, 1.061], [6.026, 5.499, 8.111], [4.117, 5.557, 5.014], [2.493, 1.361, 6.003], [0.193, 13.453, 0.106], [3.644, 12.388, 3.093], [7.208, 12.575, 10.514], [8.333, 3.426, 10.405], [4.364, 11.587, 7.245], [9.77, 5.132, 6.533], [2.527, 10.299, 10.969], [8.923, 8.044, 13.295]]}}, "run_times": ["a learned potential's quench at 0.5 K/ps in LAMMPS, 4 melts to a run, 4 runs (400 atoms): 4,493 to 4,625 s each on 4 vCPUs (Intel Xeon).", "a learned potential's quench of 6 small cells in LAMMPS (81 atoms): 282 s on 4 vCPUs (AMD EPYC).", "r²SCAN-D3 relaxation, 6 runs (81 to 83 atoms): 188 to 502 s each on 16 vCPUs (AMD EPYC, Intel Xeon).", "r²SCAN-D3 single point, 6 runs (81 to 83 atoms): 11 to 32 s each on 16 vCPUs (AMD EPYC, Intel Xeon).", "HSE06 single point, 6 runs (81 to 83 atoms): 36 to 106 s each on 16 vCPUs (AMD EPYC, Intel Xeon)."]}